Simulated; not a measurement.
{"title": "Ordered monolayers of R–Si(OH)₃ (R = undec-10-enyl) on hydroxylated α-Al₂O₃(0001), with 15.3 bridging OH per nm²", "method": "Plane-wave PAW DFT in VASP 6.6.1, at 0 K with no vibrations. rev-vdW-DF2 relaxed the structures, and r²SCAN+rVV10, optB88-vdW and BEEF-vdW are single points on those. The three vdW-DFs use VASP's recommended PAW datasets at 500 eV, and r²SCAN+rVV10 harder ones at 600 eV. The single points have real-space projectors, a dipole correction and on a metal a finer mesh of k-points than the relaxations. Smearing is Gaussian, of 0.15 eV on a metal and otherwise 0.03, and energies are extrapolated to none. At each density, rigid molecules with extended chains were packed from random starts, the learned potential PET-MAD-S with D3 relaxed and varied the best of those, and DFT relaxed the lowest few. The free molecule is the lowest of up to four conformers, with its chain extended.", "known_errors": "This kind of calculation missed our marks against measured monolayers, each of which was compared at its measured density, or else at the one with the lowest energy per molecule. For 33 layers the change of work function was off by 0.5 to 0.6 eV (69 to 87%, by the functional), mostly too negative, which is about as poor as guessing one value. Only 8 of those were measured from a clean face, and there rev-vdW-DF2 was off by 0.4 eV (56%). The tilts of 22 were off by 23° (109%), mostly too large. The thicknesses of 13 were off by 18%, and the densities of 18 by 19%, both mostly too small. The energies are unchecked. A second, harder search of 55 random layers found a packing over 0.1 eV lower for 3 of them, by up to 0.3 eV (16%). It moved their changes of work function, which depend strongly on the packing, by about 0.14 eV (12%) on average, and by up to 1.6 eV. Finer k-points moved 16 layers' energies by at most 0.02 eV (0.3% on average). The layer is a perfect crystal with at most three molecules in its cell, on a flat face. So small a cell can space the heads unevenly, which overstates a layer's crowding. A real layer has disordered chains, domains and pinholes, and may rebuild the face, as thiolates do on Cu, Ag and Au by binding adatoms. The search started from the stated form of the head, with acidic protons free to move, so another form may be lower. No barrier to forming the layer, or to its falling apart, was calculated. The energies leave out the entropy that a gas loses on binding, and any solvent, so they don't by themselves say which density forms. Its silanols aren't condensed with each other, as a real silane layer's partly are.", "face": {"name": "hydroxylated α-Al₂O₃(0001), with 15.3 bridging OH per nm²", "made": "The slab was cut from the bulk crystal, with 4 Al–O₃–Al layers, of which the lowest is held. Each outer Al was replaced by three H. Its back is bare and relaxed. It keeps the lattice constants of r²SCAN+rVV10, and was relaxed again in each layer's own cell."}, "molecule": {"formula": "C₁₁H₂₄O₃Si", "smiles": "O[Si](O)(O)CCCCCCCCCC=C", "R": "undec-10-enyl"}, "equation": "O–H* + R–Si(OH)₃ → O–Si(OH)₂R* + H₂O", "notation": "* marks what is on the face, and a negative energy is downhill from the clean face and the gas. A tilt is from the face's normal, and the thickness runs from the clean face's highest atom to each molecule's highest, both other than H, and is averaged over the cell's molecules. The change of work function is that of the vacuum level over the face, against that under the slab. It leaves out band bending.", "layers": [{"molecules_per_nm²": 5.11, "area_per_molecule_Å²": 19.6, "molecules_in_the_cell": 1, "k_points": "4×4", "energy_of_the_equation_per_molecule_eV": {"rev-vdW-DF2": -0.78, "r²SCAN+rVV10": -0.81, "optB88-vdW": -1.22, "BEEF-vdW": -0.2}, "energy_per_area_in_rev-vdW-DF2_eV_per_nm²": -4.0, "change_of_work_function_eV": {"rev-vdW-DF2": 1.41, "r²SCAN+rVV10": 1.51, "optB88-vdW": 1.41, "BEEF-vdW": 1.44}, "tilt_of_each_tail_degrees": [2], "thickness_Å": 15.6, "gauche_bonds_within_the_cell's_tails": 0, "each_molecule's_bonds_to_the_face_Å": ["Si–O 1.66"], "packings_relaxed_with_the_potential": 80, "DFT's_other_packings_above_it_eV_per_molecule": [0.01, 0.07]}, {"molecules_per_nm²": 3.41, "area_per_molecule_Å²": 29.3, "molecules_in_the_cell": 2, "k_points": "3×3", "energy_of_the_equation_per_molecule_eV": {"rev-vdW-DF2": -1.16, "r²SCAN+rVV10": -1.17, "optB88-vdW": -1.58, "BEEF-vdW": -0.6}, "energy_per_area_in_rev-vdW-DF2_eV_per_nm²": -4.0, "change_of_work_function_eV": {"rev-vdW-DF2": 1.85, "r²SCAN+rVV10": 1.92, "optB88-vdW": 1.85, "BEEF-vdW": 1.86}, "tilt_of_each_tail_degrees": [52, 44], "thickness_Å": 11.5, "gauche_bonds_within_the_cell's_tails": 1, "each_molecule's_bonds_to_the_face_Å": ["Si–O 1.68", "Si–O 1.67"], "packings_relaxed_with_the_potential": 80, "DFT's_other_packings_above_it_eV_per_molecule": [0.08, 0.09]}], "between_the_densities": {"molecules_per_nm²_with_the_lowest_energy_per_molecule": {"rev-vdW-DF2": 3.41, "r²SCAN+rVV10": 3.41, "optB88-vdW": 3.41, "BEEF-vdW": 3.41}, "one_density_is_within_0.05_eV_of_the_lowest_in_every_method": true, "energy_of_each_added_molecule_eV": {"from 3.41 to 5.11 per nm²": {"rev-vdW-DF2": 0.0, "r²SCAN+rVV10": -0.1, "optB88-vdW": -0.5, "BEEF-vdW": 0.6}}, "note": "An added molecule's energy is a small difference between two layers, which magnifies their errors several times."}, "structure_of_one_layer": {"molecules_per_nm²": 5.11, "cell_Å": [[4.491, -1.556, 0.0], [-0.898, 4.668, 0.0], [0.0, 0.0, 42.0]], "atoms_Å": ["Al 0.00 0.00 1.00 held", "O 2.92 -0.97 1.14 held", "O 3.87 1.45 1.14 held", "O 1.30 1.07 1.14 held", "Al 0.90 2.59 2.00 held", "Al 2.70 0.52 2.30", "O 0.62 4.04 3.30", "O -0.22 1.62 3.29", "O 2.30 2.11 3.31", "Al -0.90 4.67 4.19", "Al 0.90 2.59 4.64", "O 3.87 1.64 5.50", "O 1.08 0.96 5.50", "O 2.22 3.61 5.51", "Al 2.68 0.52 6.42", "Al 4.49 -1.56 6.80", "O 2.42 1.96 7.54", "H 2.25 1.76 8.50", "O 1.58 -0.50 7.59", "H 1.84 -1.45 7.49", "O 4.10 -0.16 7.93", "Si -0.20 1.71 9.54", "O 1.42 1.32 9.81", "O -0.35 3.32 9.84", "C -1.08 0.94 11.02", "C -0.70 1.69 12.31", "C -1.35 1.09 13.56", "C -0.85 1.73 14.85", "C -1.50 1.17 16.12", "C -0.93 1.78 17.40", "C -1.56 1.22 18.68", "C -0.97 1.83 19.95", "C -1.53 1.21 21.24", "C -1.03 1.91 22.47", "C -0.13 1.42 23.32", "H 1.83 1.77 10.57", "H 0.14 3.88 9.19", "H -2.17 0.89 10.92", "H -0.67 -0.08 11.11", "H 0.40 1.68 12.45", "H -0.97 2.76 12.24", "H -1.15 -0.00 13.59", "H -2.45 1.19 13.49", "H -1.01 2.82 14.81", "H 0.25 1.59 14.92", "H -1.37 0.07 16.15", "H -2.59 1.34 16.08", "H 0.16 1.61 17.43", "H -1.07 2.88 17.38", "H -2.65 1.38 18.66", "H -1.41 0.12 18.70", "H -1.16 2.93 19.95", "H 0.13 1.72 19.95", "H -2.64 1.26 21.20", "H -1.26 0.14 21.28", "H -1.43 2.92 22.63", "H 0.21 2.00 24.18", "H 0.29 0.42 23.20"]}, "run_times": ["rev-vdW-DF2 relaxation of a molecule in VASP, with the learned potential PET-MAD-S choosing the steps, 3 runs (39 atoms): 426 to 621 s each on 32 vCPUs (AMD EPYC).", "single points of a molecule in VASP, in rev-vdW-DF2, optB88-vdW, BEEF-vdW (39 atoms): 447 s on 32 vCPUs (Intel Xeon).", "single points of a molecule in VASP, in r²SCAN+rVV10 (39 atoms): 502 s on 32 vCPUs (Intel Xeon).", "rev-vdW-DF2 relaxation of a molecule in VASP, with the learned potential PET-MAD-S choosing the steps (3 atoms): 206 s on 8 vCPUs (AMD EPYC).", "single points of a molecule in VASP, in rev-vdW-DF2, optB88-vdW, BEEF-vdW (3 atoms): 410 s on 8 vCPUs (AMD EPYC).", "single points of a molecule in VASP, in r²SCAN+rVV10 (3 atoms): 295 s on 8 vCPUs (AMD EPYC).", "search over packings with the learned potential PET-MAD-S and D3 (58 atoms): 381 s on 16 vCPUs (AMD EPYC).", "rev-vdW-DF2 relaxation in VASP, with the learned potential PET-MAD-S choosing the steps, 9 runs (58 to 138 atoms): 435 to 1,159 s each on 32 vCPUs (AMD EPYC, Intel Xeon).", "rev-vdW-DF2 relaxation in VASP, with the learned potential PET-MAD-S choosing the steps, 3 runs (22 atoms): 263 to 1,599 s each on 16 vCPUs (AMD EPYC).", "single points in VASP, in rev-vdW-DF2, optB88-vdW, BEEF-vdW, 3 runs (58 to 138 atoms): 400 to 922 s each on 32 vCPUs (AMD EPYC).", "single points in VASP, in r²SCAN+rVV10, 4 runs (22 to 138 atoms): 431 to 1,492 s each on 32 vCPUs (AMD EPYC, Intel Xeon).", "single points in VASP, in rev-vdW-DF2, with spin, 2 runs (58 to 138 atoms): 298 to 1,574 s each on 32 vCPUs (AMD EPYC).", "single points in VASP, in rev-vdW-DF2, optB88-vdW, BEEF-vdW (22 atoms): 398 s on 16 vCPUs (AMD EPYC).", "search over packings with the learned potential PET-MAD-S and D3 (138 atoms): 1,276 s on 32 vCPUs (Intel Xeon)."]}